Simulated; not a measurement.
{"material": "Al3Ti", "structure_type": "D022", "space_group": "I4/mmm (139)", "method": "Plane-wave PAW DFT, on a perfect, fully ordered crystal. r²SCAN, PBEsol and RPBE each relaxed it at 0 K within its space group, and searched its primitive cell for a lower electronic or magnetic state. Each keeps its own lattice. The main method is r²SCAN, whose lattice and moments any further method takes, with no such search. Spin–orbit coupling is left out unless it's named. The values are thermal means at 295 K over the interpolated bands' Fermi surface, of both spins. ρλ is the resistivity times the mean free path if every state has the same path, and at equal specularity and reflection a lower one usually means that walls and grain boundaries cost less. Its mean is that of the mean conductivity. The ballistic conductance is per area of the named plane. Sheets are counted in the double-zone scheme where the space group sticks bands together. A separate HSE06 run did search for a lower state, and the doubts give its result. These values have no lab check of their own.", "conventional_cell_by_method": {"r²SCAN": {"a_A": 3.8247, "c_A": 8.5614}, "PBEsol": {"a_A": 3.8157, "c_A": 8.5505}, "RPBE": {"a_A": 3.8746, "c_A": 8.6757}}, "primitive_cell_in_r²SCAN": {"vectors_A": [[-1.9123, 1.9123, 4.2807], [1.9123, -1.9123, 4.2807], [1.9123, 1.9123, -4.2807]], "fractional_sites": [["Ti", 0.0, 0.0, 0.0], ["Al", 0.5, 0.5, 0.0], ["Al", 0.75, 0.25, 0.5], ["Al", 0.25, 0.75, 0.5]]}, "by_method": {"r²SCAN": {"rho_lambda_1e-16_ohm_m2": {"along a": 14.0, "along c": 15.1, "mean": 14.3}, "ballistic_conductance_1e15_S_m2": {"(001)": 0.498, "(100)": 0.551, "(110)": 0.494, "(101)": 0.546, "(111)": 0.505, "mean over all planes": 0.524}, "area_of_both_spins_per_A2": 21.4, "mean_speed_1e5_m_s": 5.7, "states_per_eV_and_atom": 0.394}, "PBEsol": {"rho_lambda_1e-16_ohm_m2": {"along a": 14.0, "along c": 15.1, "mean": 14.4}, "ballistic_conductance_1e15_S_m2": {"(001)": 0.499, "(100)": 0.55, "(110)": 0.491, "(101)": 0.545, "(111)": 0.502, "mean over all planes": 0.523}, "area_of_both_spins_per_A2": 21.3, "mean_speed_1e5_m_s": 5.29, "states_per_eV_and_atom": 0.42}, "RPBE": {"rho_lambda_1e-16_ohm_m2": {"along a": 14.4, "along c": 15.4, "mean": 14.7}, "ballistic_conductance_1e15_S_m2": {"(001)": 0.487, "(100)": 0.537, "(110)": 0.479, "(101)": 0.532, "(111)": 0.49, "mean over all planes": 0.511}, "area_of_both_spins_per_A2": 20.8, "mean_speed_1e5_m_s": 5.2, "states_per_eV_and_atom": 0.437}, "r²SCAN with spin–orbit coupling": {"rho_lambda_1e-16_ohm_m2": {"along a": 13.9, "along c": 15.1, "mean": 14.3}, "ballistic_conductance_1e15_S_m2": {"(001)": 0.497, "(100)": 0.551, "(110)": 0.494, "(101)": 0.546, "(111)": 0.504, "mean over all planes": 0.524}, "area_of_both_spins_per_A2": 21.4, "mean_speed_1e5_m_s": 5.7, "states_per_eV_and_atom": 0.394}, "LAK": {"rho_lambda_1e-16_ohm_m2": {"along a": 14.0, "along c": 14.9, "mean": 14.3}, "ballistic_conductance_1e15_S_m2": {"(001)": 0.501, "(100)": 0.551, "(110)": 0.495, "(101)": 0.546, "(111)": 0.506, "mean over all planes": 0.526}, "area_of_both_spins_per_A2": 21.4, "mean_speed_1e5_m_s": 5.92, "states_per_eV_and_atom": 0.381}, "TASK": {"rho_lambda_1e-16_ohm_m2": {"along a": 14.0, "along c": 14.9, "mean": 14.3}, "ballistic_conductance_1e15_S_m2": {"(001)": 0.5, "(100)": 0.547, "(110)": 0.493, "(101)": 0.542, "(111)": 0.504, "mean over all planes": 0.524}, "area_of_both_spins_per_A2": 21.3, "mean_speed_1e5_m_s": 6.11, "states_per_eV_and_atom": 0.368}, "HSE06": {"rho_lambda_1e-16_ohm_m2": {"along a": 14.1, "along c": 15.2, "mean": 14.4}, "ballistic_conductance_1e15_S_m2": {"(001)": 0.496, "(100)": 0.546, "(110)": 0.494, "(101)": 0.54, "(111)": 0.502, "mean over all planes": 0.52}, "area_of_both_spins_per_A2": 21.2, "mean_speed_1e5_m_s": 6.83, "states_per_eV_and_atom": 0.324}}, "mean_rho_lambda": {"range_across_methods_as_percent_of_their_mean": 3.0, "over_copper's_in_the_same_functional": {"r²SCAN": 2.18, "PBEsol": 2.2, "RPBE": 2.12, "r²SCAN with spin–orbit coupling": 2.17, "LAK": 2.16, "TASK": 2.18, "HSE06": 2.19}}, "sheets_in_r²SCAN_at_0_K_with_at_least_1_percent_of_the_area": [{"copies": 1, "form": "open", "percent_of_the_area": 71.0, "mean_speed_1e5_m_s": 6.37}, {"copies": 1, "form": "closed, around holes", "percent_of_the_area": 25.0, "mean_speed_1e5_m_s": 3.84}, {"copies": 4, "form": "closed, around holes", "percent_of_the_area": 4.1, "mean_speed_1e5_m_s": 5.36}], "percent_of_the_projected_states_within_0.1_eV_of_the_Fermi_level_in_r²SCAN": {"Ti s": 1, "Ti p": 1, "Ti d": 68, "Al s": 4, "Al p": 25, "Al d": 3}, "notes_on_the_results": {"doubts": ["In HSE06 the program warned of a possible lower state, with a gap or unpaired spins, though true metals can get that warning too. A search of the primitive cell found none."]}, "run_times": ["r²SCAN relaxation of the crystal, with a search for lower electronic states, in the DFT code (4 atoms): 178 s on 16 vCPUs (AMD EPYC).", "PBEsol relaxation of the crystal, with a search for lower electronic states, in the DFT code (4 atoms): 126 s on 32 vCPUs (AMD EPYC).", "RPBE relaxation of the crystal, with a search for lower electronic states, in the DFT code (4 atoms): 107 s on 32 vCPUs (AMD EPYC).", "r²SCAN Fermi surface, in the DFT code (4 atoms): 18 s on 16 vCPUs (AMD EPYC).", "PBEsol Fermi surface, in the DFT code (4 atoms): 9 s on 16 vCPUs (AMD EPYC).", "RPBE Fermi surface, in the DFT code (4 atoms): 9 s on 16 vCPUs (AMD EPYC).", "r²SCAN with spin–orbit coupling Fermi surface, in the DFT code (4 atoms): 30 s on 16 vCPUs (AMD EPYC).", "LAK Fermi surface, in the DFT code (4 atoms): 16 s on 16 vCPUs (AMD EPYC).", "TASK Fermi surface, in the DFT code (4 atoms): 16 s on 16 vCPUs (AMD EPYC).", "HSE06 Fermi surface, in the DFT code (4 atoms): 21 s on 16 vCPUs (AMD EPYC).", "HSE06 Fermi surface after a search for lower electronic states, in the DFT code (4 atoms): 94 s on 16 vCPUs (AMD EPYC)."]}